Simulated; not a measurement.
{"formula": "LaYZr2O7", "space_group": "Imma", "property": "effective masses", "method": {"name": "r²SCAN without spin–orbit coupling or phonons, as the bare bands' conductivity masses, averaged over each edge's carriers at 300 K", "program": "The DFT code and BoltzTraP2 26.3.1", "known_error": "In our tests against HSE06 with spin–orbit coupling, r²SCAN's mean masses were 8% off for the electrons of 12 semiconductors and 13% off for the holes of nine, which were mostly too light."}, "notes": ["A carrier's mass is the harmonic mean over directions.", "The distance to the next band is the least at one k-point, among the states within 0.1 eV of the edge.", "The remaining notes are on the crystal's structure and ground state.", "The gap in r²SCAN is typically 20 to 30% too narrow, by our tests."], "values": {"electron_mass_mₑ": 0.91, "electron_masses_by_direction_mₑ": {"along b": 0.83, "along c": 0.92, "along a": 0.99}, "electron_density_of_states_mass_mₑ": 0.86, "effective_density_of_conduction_states_at_300_K_per_cm3": 2e+19, "conduction_bottom_at": "Γ", "distance_to_the_next_conduction_band_eV": 1.03, "hole_mass_mₑ": 1.8, "hole_masses_by_direction_mₑ": {"along b": 1.3, "along a": 2.0, "along c": 2.3}, "hole_density_of_states_mass_mₑ": 3.4, "effective_density_of_valence_states_at_300_K_per_cm3": 1.6e+20, "valence_top_at": "Γ", "distance_to_the_next_valence_band_eV": 0.0}, "structure": {"cell": {"a": 7.535, "b": 7.528, "c": 10.673}, "sites": [["La", "4a", 0, 0, 0], ["Y", "4c", 0.25, 0.25, 0.25], ["Zr", "4b", 0, 0, 0.5], ["Zr", "4d", 0.25, 0.25, 0.75], ["O", "4e", 0, 0.25, 0.1372], ["O", "4e", 0, 0.25, 0.4155], ["O", "4e", 0, 0.25, 0.8347], ["O", "16j", 0.2088, 0.037, 0.627]], "relaxed_in": "r²SCAN", "starting_structure": "a guess, made by putting other elements into another crystal's structure, and relaxing or resizing it with learned potentials"}, "ground_state": {"method": "r²SCAN", "program": "dft", "energy_above_hull_meV_per_atom": 32, "magnetic_order": "none"}, "run_times": {"this_property": ["r²SCAN single point with band energies, 6 runs (22 atoms, 3×3×3 k-mesh): from 7 s (bands at 40 k-points) to 28 s (bands at 253 k-points) on 16 vCPUs (AMD EPYC), summing to 1.9 min.", "BoltzTraP2, band interpolation and Boltzmann transport (22 atoms, 7 bands, 546 irreducible k-points): 22 s on 4 vCPUs (AMD EPYC).", "Together these used 32 vCPU-minutes."]}}